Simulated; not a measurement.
{"series": "Thermal ALD from [Cu(Me-amd)]2 and AlH3(N(CH3)3)", "what_changes": "the film or its face", "about": "These values are gathered from the members' own records, and the series may have further members that aren't given here. A pair of members is compared in the methods that have both. The methods disagree on it if two put it in opposite orders, each by more than any stated margin, and it's otherwise too close to tell if one is within that margin. Signs are counted likewise. A percentage is null where the mean size is within the margin. Agreement between methods doesn't show that they're right.", "quantities": [{"quantity": "the lowest temperature at which the film grows, limited or not, in K", "methods_and_checks": ["Our own mean-field simulations of thermal ALD on one face of the film, every 25 °C from 50 to 650 °C, with rate constants from plane-wave DFT: rev-vdW-DF2's structures and vibrations, and each functional's single points. Doses are 10 Pa of the precursor for 2 s and 100 Pa of each co-reactant for 10 s. optB88-vdW is close kin to rev-vdW-DF2, and RPBE has no dispersion, which can give a molecule a false barrier to landing. The model has only the film's own surface and buries free carbon only where a quantity says so, so it can miss the decomposition that ends a real window. It assumes that by-products never return, so that an uphill cycle can run, that a dose of Si or B limits itself, and that just one layer of a compound film can react in a cycle, and mixes freely. It also assumes that H and a co-reactant's own species don't crowd the precursor's, though in DFT's layers they do. Many windows rest on that, so a note gives rev-vdW-DF2's value with shared crowding where it differs. Each cycle has its own list of steps, whose choice can change a carbon-bearing precursor's growth hundreds of times, and decide whether there is any. A full layer can jam, since a step's products need their whole size in it, which can give a false lack of growth. Growth can be very sensitive to those sizes: making one residue 7% smaller cut one cycle's a hundredfold, and giving fragments that differ only in H their own sizes, in place of one, moved some onsets by over 200 K, in several functionals alike. Growth counts as the film's where it's near its composition, the precursor doesn't go on depositing with its residues, and no one foreign solid stays favoured, with over one atom a nm² of its foreign elements on the face, through all the doses (in unlimited growth, the precursor's) of the last cycle, or of most of the last ones where they swing. One usually is after some dose, so a real film may be impure. Growth doesn't count as self-limited where a longer dose of the precursor, or of a co-reactant with Al or Zn, was found to raise the deposit steeply, to several layers. All four functionals put every checked deposition from a halide, a carbonyl or RuO4 too far uphill, by about half of its enthalpy's mean size, so a lack of growth, or etching, may be false even where they agree. This model missed our pass mark against published processes (70% of each outcome right, and temperatures within 50 K, better than guessing their median and 75% in order). So did an earlier version, whose cases guided its changes. It ran at its own doses, on flat faces, and is fitted to no case, but wasn't built blind to any. Growth counted, self-limited or not, at any temperature that the paper tried, unless one foreign solid stayed favoured. The figures are rev-vdW-DF2's. Its new cases are too few for a pass. Of 6 processes that grew the metal, it grew it in 3, but all of those are just old cases with one more dose. In 6 that grew an oxide or a nitride, it grew no metal, but nothing else either. For 7 precursors, its temperatures of decomposition were a mean 219 K from the published ones (42% of the absolute temperature; +162 K with its sign), or 120 K (23%; +40 K) if their carbon can become graphite, against 85 K for guessing their median. Many of the published ones are only upper bounds, and one is disputed. On the old cases, which are no test of the changes, it grew the metal in 19 of the 24 that did (RPBE in 4, and rev-vdW-DF2 in 2 if every adsorbate crowds every other), and wrongly in 3 of the 11 that didn't. It was off by 78 K (16%; +58 K) in 18 lowest reported temperatures of growth, against 47 K for guessing, and by 267 K (50%; +255 K) in 8 of decomposition, or 126 K (24%; +37 K) with graphite, against 86 K. Temperatures outside 50 to 650 °C count as those ends, and without graphite 9 of the 15 precursors didn't decompose below 650 °C. Most of the processes that grew the metal burn the ligands of Ru, Rh or Ir, and none confirms the model's growth from a chloride, or of a silicide or an aluminide. The model also missed our pass mark on published processes for Co, Cu, Ni, Pt, W and four nitrides, with no silicide or aluminide among them. They were listed beforehand, but the model was then changed after runs on closely related cycles, and a few weren't calculated. In rev-vdW-DF2 it grew the metal in 13 of 15 that did (7 if every adsorbate crowds every other, and 4 in RPBE), though two of those were only a Cu precursor's own decomposition. The count stayed at 13 until more of nitrogen's steps were added, which made it 14, but that came after these results had been seen, so the gain is no test. It grew the metal in just 2 of 12 more that had been set aside as poorer tests. It grew a conducting nitride in 2 of 10 that did, and only from 450 °C. Of 28 that gave an oxide, another nitride or nothing, it wrongly grew the conductor in 11 (4 with that crowding), and nothing in 14. With O₂ or O₃ as the only co-reactant, all 12 processes of Co, Cu, Ni and W really gave oxides, but it gave the metal in 7. It was off by a mean 122 K (23% of the absolute temperature; +89 K with its sign) in 11 lowest reported temperatures of growth, most of all on the nitrides, against 79 K for guessing their median. In 11 temperatures of decomposition, many only bounds and none on Cu or Ni, it was off by 264 K (51%; +264 K), or 135 K (26%; +84 K) with graphite, against 66 K. Those figures count as 650 °C the 2 that didn't grow below that, and the 7 that didn't decompose (1 with graphite)."], "members": [{"member": "Cu(111)", "note": "None up to 923 K in rev-vdW-DF2, r²SCAN+rVV10, optB88-vdW and RPBE. As the precursor lands, a ligand already lets go of much of its hold on the metal, so its binding includes that, and its first barriers aren't those of the whole molecule. Whether a search finds such a form is partly chance, and can make similar precursors' binding differ by over 2 eV. The precursor's carbon has no sink in the model's main runs, so any that stays shuts the face, and limits the growth by assumption. A lack of deposition by the precursor alone, or a window's upper end, is therefore no sign that it's stable. In the other limit, if its carbon can also become graphite with no barrier, which may be too easy, the precursor alone first goes on depositing at 125 °C in rev-vdW-DF2. Only bare C atoms and chains become graphite, so any other fragments can jam the face, and delay that by over 100 K."}, {"member": "η₂-CuAl(001)", "note": "None up to 923 K in rev-vdW-DF2, r²SCAN+rVV10 and RPBE. Perhaps lower in optB88-vdW. In rev-vdW-DF2 it may lie at a temperature above 673 K whose equations couldn't be integrated. How much of it would form wasn't calculated. Any metal from the precursor by itself grows at this compound face's rates, though it would soon cover the face, so such growth may be false. As the precursor lands, a ligand already lets go of much of its hold on the metal, so its binding includes that, and its first barriers aren't those of the whole molecule. Whether a search finds such a form is partly chance, and can make similar precursors' binding differ by over 2 eV. The precursor's carbon has no sink in the model's main runs, so any that stays shuts the face, and limits the growth by assumption. A lack of deposition by the precursor alone, or a window's upper end, is therefore no sign that it's stable. In the other limit, if its carbon can also become graphite with no barrier, which may be too easy, the precursor alone first goes on depositing at 225 °C in rev-vdW-DF2. Only bare C atoms and chains become graphite, so any other fragments can jam the face, and delay that by over 100 K. In rev-vdW-DF2 at 350 to 400 °C a dose converts or removes nearly all of the main solid in the one layer within reach, so with a deeper reach it might go on.", "optB88-vdW": 323.0}, {"member": "θ-CuAl₂(001)", "note": "None up to 923 K in rev-vdW-DF2, r²SCAN+rVV10, optB88-vdW and RPBE. The cycles already deposit from 923 K in rev-vdW-DF2 (solid AlN) and 323 K in optB88-vdW (solid AlN), and only the favouring of that solid keeps this from counting. How much of it would form wasn't calculated. Any metal from the precursor by itself grows at this compound face's rates, though it would soon cover the face, so such growth may be false. As the precursor lands, a ligand already lets go of much of its hold on the metal, so its binding includes that, and its first barriers aren't those of the whole molecule. Whether a search finds such a form is partly chance, and can make similar precursors' binding differ by over 2 eV. The precursor's carbon has no sink in the model's main runs, so any that stays shuts the face, and limits the growth by assumption. A lack of deposition by the precursor alone, or a window's upper end, is therefore no sign that it's stable. In the other limit, if its carbon can also become graphite with no barrier, which may be too easy, the precursor alone first goes on depositing at 625 °C in rev-vdW-DF2. Only bare C atoms and chains become graphite, so any other fragments can jam the face, and delay that by over 100 K. At 50 °C in RPBE the cycles don't settle, but swing, and their mean is given. Such swings need the model's uniform layer, and may not be real. Near or below the simulated amounts of Cu*, CH* and N*, DFT's layers rebuild the face or react, so their saturation is unsure, and a real face may go on reacting."}, {"member": "θ-CuAl₂(101)", "note": "None up to 923 K in rev-vdW-DF2, r²SCAN+rVV10 and optB88-vdW. Any metal from the precursor by itself grows at this compound face's rates, though it would soon cover the face, so such growth may be false. As the precursor lands, a ligand already lets go of much of its hold on the metal, so its binding includes that, and its first barriers aren't those of the whole molecule. Whether a search finds such a form is partly chance, and can make similar precursors' binding differ by over 2 eV. The precursor's carbon has no sink in the model's main runs, so any that stays shuts the face, and limits the growth by assumption. A lack of deposition by the precursor alone, or a window's upper end, is therefore no sign that it's stable. In the other limit, if its carbon can also become graphite with no barrier, which may be too easy, the precursor alone first goes on depositing at 400 °C in rev-vdW-DF2. Only bare C atoms and chains become graphite, so any other fragments can jam the face, and delay that by over 100 K. At 375 to 400 °C in RPBE the cycles don't settle, but swing, and their mean is given. Such swings need the model's uniform layer, and may not be real. In rev-vdW-DF2 at 50 to 125 and 275 to 400 °C a dose converts or removes nearly all of the main solid in the one layer within reach, so with a deeper reach it might go on. Near or below the simulated amounts of Cu*, Me-amd*, C* and N*, DFT's layers rebuild the face or react, so their saturation is unsure, and a real face may go on reacting.", "RPBE": 373.0}]}, {"quantity": "the lowest temperature at which the precursor by itself goes on depositing its metal, or a carbide, nitride, oxide or phosphide of it, in K", "methods_and_checks": ["Our own mean-field simulations of thermal ALD on one face of the film, every 25 °C from 50 to 650 °C, with rate constants from plane-wave DFT: rev-vdW-DF2's structures and vibrations, and each functional's single points. Doses are 10 Pa of the precursor for 2 s and 100 Pa of each co-reactant for 10 s. optB88-vdW is close kin to rev-vdW-DF2, and RPBE has no dispersion, which can give a molecule a false barrier to landing. The model has only the film's own surface and buries free carbon only where a quantity says so, so it can miss the decomposition that ends a real window. It assumes that by-products never return, so that an uphill cycle can run, that a dose of Si or B limits itself, and that just one layer of a compound film can react in a cycle, and mixes freely. It also assumes that H and a co-reactant's own species don't crowd the precursor's, though in DFT's layers they do. Many windows rest on that, so a note gives rev-vdW-DF2's value with shared crowding where it differs. Each cycle has its own list of steps, whose choice can change a carbon-bearing precursor's growth hundreds of times, and decide whether there is any. A full layer can jam, since a step's products need their whole size in it, which can give a false lack of growth. Growth can be very sensitive to those sizes: making one residue 7% smaller cut one cycle's a hundredfold, and giving fragments that differ only in H their own sizes, in place of one, moved some onsets by over 200 K, in several functionals alike. Growth counts as the film's where it's near its composition, the precursor doesn't go on depositing with its residues, and no one foreign solid stays favoured, with over one atom a nm² of its foreign elements on the face, through all the doses (in unlimited growth, the precursor's) of the last cycle, or of most of the last ones where they swing. One usually is after some dose, so a real film may be impure. Growth doesn't count as self-limited where a longer dose of the precursor, or of a co-reactant with Al or Zn, was found to raise the deposit steeply, to several layers. All four functionals put every checked deposition from a halide, a carbonyl or RuO4 too far uphill, by about half of its enthalpy's mean size, so a lack of growth, or etching, may be false even where they agree. This model missed our pass mark against published processes (70% of each outcome right, and temperatures within 50 K, better than guessing their median and 75% in order). So did an earlier version, whose cases guided its changes. It ran at its own doses, on flat faces, and is fitted to no case, but wasn't built blind to any. Growth counted, self-limited or not, at any temperature that the paper tried, unless one foreign solid stayed favoured. The figures are rev-vdW-DF2's. Its new cases are too few for a pass. Of 6 processes that grew the metal, it grew it in 3, but all of those are just old cases with one more dose. In 6 that grew an oxide or a nitride, it grew no metal, but nothing else either. For 7 precursors, its temperatures of decomposition were a mean 219 K from the published ones (42% of the absolute temperature; +162 K with its sign), or 120 K (23%; +40 K) if their carbon can become graphite, against 85 K for guessing their median. Many of the published ones are only upper bounds, and one is disputed. On the old cases, which are no test of the changes, it grew the metal in 19 of the 24 that did (RPBE in 4, and rev-vdW-DF2 in 2 if every adsorbate crowds every other), and wrongly in 3 of the 11 that didn't. It was off by 78 K (16%; +58 K) in 18 lowest reported temperatures of growth, against 47 K for guessing, and by 267 K (50%; +255 K) in 8 of decomposition, or 126 K (24%; +37 K) with graphite, against 86 K. Temperatures outside 50 to 650 °C count as those ends, and without graphite 9 of the 15 precursors didn't decompose below 650 °C. Most of the processes that grew the metal burn the ligands of Ru, Rh or Ir, and none confirms the model's growth from a chloride, or of a silicide or an aluminide. The model also missed our pass mark on published processes for Co, Cu, Ni, Pt, W and four nitrides, with no silicide or aluminide among them. They were listed beforehand, but the model was then changed after runs on closely related cycles, and a few weren't calculated. In rev-vdW-DF2 it grew the metal in 13 of 15 that did (7 if every adsorbate crowds every other, and 4 in RPBE), though two of those were only a Cu precursor's own decomposition. The count stayed at 13 until more of nitrogen's steps were added, which made it 14, but that came after these results had been seen, so the gain is no test. It grew the metal in just 2 of 12 more that had been set aside as poorer tests. It grew a conducting nitride in 2 of 10 that did, and only from 450 °C. Of 28 that gave an oxide, another nitride or nothing, it wrongly grew the conductor in 11 (4 with that crowding), and nothing in 14. With O₂ or O₃ as the only co-reactant, all 12 processes of Co, Cu, Ni and W really gave oxides, but it gave the metal in 7. It was off by a mean 122 K (23% of the absolute temperature; +89 K with its sign) in 11 lowest reported temperatures of growth, most of all on the nitrides, against 79 K for guessing their median. In 11 temperatures of decomposition, many only bounds and none on Cu or Ni, it was off by 264 K (51%; +264 K), or 135 K (26%; +84 K) with graphite, against 66 K. Those figures count as 650 °C the 2 that didn't grow below that, and the 7 that didn't decompose (1 with graphite)."], "members": [{"member": "Cu(111)", "note": "As the precursor lands, a ligand already lets go of much of its hold on the metal, so its binding includes that, and its first barriers aren't those of the whole molecule. Whether a search finds such a form is partly chance, and can make similar precursors' binding differ by over 2 eV. The precursor's carbon has no sink in the model's main runs, so any that stays shuts the face, and limits the growth by assumption. A lack of deposition by the precursor alone, or a window's upper end, is therefore no sign that it's stable. In the other limit, if its carbon can also become graphite with no barrier, which may be too easy, the precursor alone first goes on depositing at 125 °C in rev-vdW-DF2. Only bare C atoms and chains become graphite, so any other fragments can jam the face, and delay that by over 100 K.", "r²SCAN+rVV10": 348.0, "RPBE": 698.0}, {"member": "η₂-CuAl(001)", "note": "Any metal from the precursor by itself grows at this compound face's rates, though it would soon cover the face, so such growth may be false. As the precursor lands, a ligand already lets go of much of its hold on the metal, so its binding includes that, and its first barriers aren't those of the whole molecule. Whether a search finds such a form is partly chance, and can make similar precursors' binding differ by over 2 eV. The precursor's carbon has no sink in the model's main runs, so any that stays shuts the face, and limits the growth by assumption. A lack of deposition by the precursor alone, or a window's upper end, is therefore no sign that it's stable. In the other limit, if its carbon can also become graphite with no barrier, which may be too easy, the precursor alone first goes on depositing at 225 °C in rev-vdW-DF2. Only bare C atoms and chains become graphite, so any other fragments can jam the face, and delay that by over 100 K.", "rev-vdW-DF2": 498.0, "r²SCAN+rVV10": 548.0, "optB88-vdW": 498.0, "RPBE": 523.0}, {"member": "θ-CuAl₂(001)", "note": "No temperature can be given in RPBE. With shared crowding, none. Any metal from the precursor by itself grows at this compound face's rates, though it would soon cover the face, so such growth may be false. As the precursor lands, a ligand already lets go of much of its hold on the metal, so its binding includes that, and its first barriers aren't those of the whole molecule. Whether a search finds such a form is partly chance, and can make similar precursors' binding differ by over 2 eV. The precursor's carbon has no sink in the model's main runs, so any that stays shuts the face, and limits the growth by assumption. A lack of deposition by the precursor alone, or a window's upper end, is therefore no sign that it's stable. In the other limit, if its carbon can also become graphite with no barrier, which may be too easy, the precursor alone first goes on depositing at 625 °C in rev-vdW-DF2. Only bare C atoms and chains become graphite, so any other fragments can jam the face, and delay that by over 100 K. Near or below the simulated amounts of Cu*, CH* and N*, DFT's layers rebuild the face or react, so their saturation is unsure, and a real face may go on reacting.", "rev-vdW-DF2": 848.0, "r²SCAN+rVV10": 923.0, "optB88-vdW": 873.0}, {"member": "θ-CuAl₂(101)", "note": "With shared crowding, 523 K. Any metal from the precursor by itself grows at this compound face's rates, though it would soon cover the face, so such growth may be false. As the precursor lands, a ligand already lets go of much of its hold on the metal, so its binding includes that, and its first barriers aren't those of the whole molecule. Whether a search finds such a form is partly chance, and can make similar precursors' binding differ by over 2 eV. The precursor's carbon has no sink in the model's main runs, so any that stays shuts the face, and limits the growth by assumption. A lack of deposition by the precursor alone, or a window's upper end, is therefore no sign that it's stable. In the other limit, if its carbon can also become graphite with no barrier, which may be too easy, the precursor alone first goes on depositing at 400 °C in rev-vdW-DF2. Only bare C atoms and chains become graphite, so any other fragments can jam the face, and delay that by over 100 K. Near or below the simulated amounts of Cu*, Me-amd*, C* and N*, DFT's layers rebuild the face or react, so their saturation is unsure, and a real face may go on reacting.", "rev-vdW-DF2": 673.0, "r²SCAN+rVV10": 723.0, "optB88-vdW": 423.0, "RPBE": 523.0}]}, {"quantity": "the lowest temperature at which one dose of the precursor by itself leaves a C atom a nm² in broken ligands, in K", "methods_and_checks": ["Our own mean-field simulations of thermal ALD on one face of the film, every 25 °C from 50 to 650 °C, with rate constants from plane-wave DFT: rev-vdW-DF2's structures and vibrations, and each functional's single points. Doses are 10 Pa of the precursor for 2 s and 100 Pa of each co-reactant for 10 s. optB88-vdW is close kin to rev-vdW-DF2, and RPBE has no dispersion, which can give a molecule a false barrier to landing. The model has only the film's own surface and buries free carbon only where a quantity says so, so it can miss the decomposition that ends a real window. It assumes that by-products never return, so that an uphill cycle can run, that a dose of Si or B limits itself, and that just one layer of a compound film can react in a cycle, and mixes freely. It also assumes that H and a co-reactant's own species don't crowd the precursor's, though in DFT's layers they do. Many windows rest on that, so a note gives rev-vdW-DF2's value with shared crowding where it differs. Each cycle has its own list of steps, whose choice can change a carbon-bearing precursor's growth hundreds of times, and decide whether there is any. A full layer can jam, since a step's products need their whole size in it, which can give a false lack of growth. Growth can be very sensitive to those sizes: making one residue 7% smaller cut one cycle's a hundredfold, and giving fragments that differ only in H their own sizes, in place of one, moved some onsets by over 200 K, in several functionals alike. Growth counts as the film's where it's near its composition, the precursor doesn't go on depositing with its residues, and no one foreign solid stays favoured, with over one atom a nm² of its foreign elements on the face, through all the doses (in unlimited growth, the precursor's) of the last cycle, or of most of the last ones where they swing. One usually is after some dose, so a real film may be impure. Growth doesn't count as self-limited where a longer dose of the precursor, or of a co-reactant with Al or Zn, was found to raise the deposit steeply, to several layers. All four functionals put every checked deposition from a halide, a carbonyl or RuO4 too far uphill, by about half of its enthalpy's mean size, so a lack of growth, or etching, may be false even where they agree. This model missed our pass mark against published processes (70% of each outcome right, and temperatures within 50 K, better than guessing their median and 75% in order). So did an earlier version, whose cases guided its changes. It ran at its own doses, on flat faces, and is fitted to no case, but wasn't built blind to any. Growth counted, self-limited or not, at any temperature that the paper tried, unless one foreign solid stayed favoured. The figures are rev-vdW-DF2's. Its new cases are too few for a pass. Of 6 processes that grew the metal, it grew it in 3, but all of those are just old cases with one more dose. In 6 that grew an oxide or a nitride, it grew no metal, but nothing else either. For 7 precursors, its temperatures of decomposition were a mean 219 K from the published ones (42% of the absolute temperature; +162 K with its sign), or 120 K (23%; +40 K) if their carbon can become graphite, against 85 K for guessing their median. Many of the published ones are only upper bounds, and one is disputed. On the old cases, which are no test of the changes, it grew the metal in 19 of the 24 that did (RPBE in 4, and rev-vdW-DF2 in 2 if every adsorbate crowds every other), and wrongly in 3 of the 11 that didn't. It was off by 78 K (16%; +58 K) in 18 lowest reported temperatures of growth, against 47 K for guessing, and by 267 K (50%; +255 K) in 8 of decomposition, or 126 K (24%; +37 K) with graphite, against 86 K. Temperatures outside 50 to 650 °C count as those ends, and without graphite 9 of the 15 precursors didn't decompose below 650 °C. Most of the processes that grew the metal burn the ligands of Ru, Rh or Ir, and none confirms the model's growth from a chloride, or of a silicide or an aluminide. The model also missed our pass mark on published processes for Co, Cu, Ni, Pt, W and four nitrides, with no silicide or aluminide among them. They were listed beforehand, but the model was then changed after runs on closely related cycles, and a few weren't calculated. In rev-vdW-DF2 it grew the metal in 13 of 15 that did (7 if every adsorbate crowds every other, and 4 in RPBE), though two of those were only a Cu precursor's own decomposition. The count stayed at 13 until more of nitrogen's steps were added, which made it 14, but that came after these results had been seen, so the gain is no test. It grew the metal in just 2 of 12 more that had been set aside as poorer tests. It grew a conducting nitride in 2 of 10 that did, and only from 450 °C. Of 28 that gave an oxide, another nitride or nothing, it wrongly grew the conductor in 11 (4 with that crowding), and nothing in 14. With O₂ or O₃ as the only co-reactant, all 12 processes of Co, Cu, Ni and W really gave oxides, but it gave the metal in 7. It was off by a mean 122 K (23% of the absolute temperature; +89 K with its sign) in 11 lowest reported temperatures of growth, most of all on the nitrides, against 79 K for guessing their median. In 11 temperatures of decomposition, many only bounds and none on Cu or Ni, it was off by 264 K (51%; +264 K), or 135 K (26%; +84 K) with graphite, against 66 K. Those figures count as 650 °C the 2 that didn't grow below that, and the 7 that didn't decompose (1 with graphite)."], "members": [{"member": "Cu(111)", "note": "None up to 923 K in RPBE. As the precursor lands, a ligand already lets go of much of its hold on the metal, so its binding includes that, and its first barriers aren't those of the whole molecule. Whether a search finds such a form is partly chance, and can make similar precursors' binding differ by over 2 eV. The precursor's carbon has no sink in the model's main runs, so any that stays shuts the face, and limits the growth by assumption. A lack of deposition by the precursor alone, or a window's upper end, is therefore no sign that it's stable. In the other limit, if its carbon can also become graphite with no barrier, which may be too easy, the precursor alone first goes on depositing at 125 °C in rev-vdW-DF2. Only bare C atoms and chains become graphite, so any other fragments can jam the face, and delay that by over 100 K.", "r²SCAN+rVV10": 423.0, "optB88-vdW": 698.0}, {"member": "η₂-CuAl(001)", "note": "None up to 923 K in RPBE. With shared crowding, 498 K. Any metal from the precursor by itself grows at this compound face's rates, though it would soon cover the face, so such growth may be false. As the precursor lands, a ligand already lets go of much of its hold on the metal, so its binding includes that, and its first barriers aren't those of the whole molecule. Whether a search finds such a form is partly chance, and can make similar precursors' binding differ by over 2 eV. The precursor's carbon has no sink in the model's main runs, so any that stays shuts the face, and limits the growth by assumption. A lack of deposition by the precursor alone, or a window's upper end, is therefore no sign that it's stable. In the other limit, if its carbon can also become graphite with no barrier, which may be too easy, the precursor alone first goes on depositing at 225 °C in rev-vdW-DF2. Only bare C atoms and chains become graphite, so any other fragments can jam the face, and delay that by over 100 K.", "rev-vdW-DF2": 523.0, "r²SCAN+rVV10": 573.0, "optB88-vdW": 498.0}, {"member": "θ-CuAl₂(001)", "note": "Perhaps lower in rev-vdW-DF2, r²SCAN+rVV10, optB88-vdW and RPBE. Any metal from the precursor by itself grows at this compound face's rates, though it would soon cover the face, so such growth may be false. As the precursor lands, a ligand already lets go of much of its hold on the metal, so its binding includes that, and its first barriers aren't those of the whole molecule. Whether a search finds such a form is partly chance, and can make similar precursors' binding differ by over 2 eV. The precursor's carbon has no sink in the model's main runs, so any that stays shuts the face, and limits the growth by assumption. A lack of deposition by the precursor alone, or a window's upper end, is therefore no sign that it's stable. In the other limit, if its carbon can also become graphite with no barrier, which may be too easy, the precursor alone first goes on depositing at 625 °C in rev-vdW-DF2. Only bare C atoms and chains become graphite, so any other fragments can jam the face, and delay that by over 100 K. Near or below the simulated amounts of Cu*, CH* and N*, DFT's layers rebuild the face or react, so their saturation is unsure, and a real face may go on reacting.", "rev-vdW-DF2": 323.0, "r²SCAN+rVV10": 323.0, "optB88-vdW": 323.0, "RPBE": 323.0}, {"member": "θ-CuAl₂(101)", "note": "Any metal from the precursor by itself grows at this compound face's rates, though it would soon cover the face, so such growth may be false. As the precursor lands, a ligand already lets go of much of its hold on the metal, so its binding includes that, and its first barriers aren't those of the whole molecule. Whether a search finds such a form is partly chance, and can make similar precursors' binding differ by over 2 eV. The precursor's carbon has no sink in the model's main runs, so any that stays shuts the face, and limits the growth by assumption. A lack of deposition by the precursor alone, or a window's upper end, is therefore no sign that it's stable. In the other limit, if its carbon can also become graphite with no barrier, which may be too easy, the precursor alone first goes on depositing at 400 °C in rev-vdW-DF2. Only bare C atoms and chains become graphite, so any other fragments can jam the face, and delay that by over 100 K. Near or below the simulated amounts of Cu*, Me-amd*, C* and N*, DFT's layers rebuild the face or react, so their saturation is unsure, and a real face may go on reacting.", "r²SCAN+rVV10": 373.0, "RPBE": 448.0}]}, {"quantity": "the lowest temperature at which the precursor by itself goes on depositing if its carbon can also become graphite with no barrier, in K", "methods_and_checks": ["Our own mean-field simulations of thermal ALD on one face of the film, every 25 °C from 50 to 650 °C, with rate constants from plane-wave DFT: rev-vdW-DF2's structures and vibrations, and each functional's single points. Doses are 10 Pa of the precursor for 2 s and 100 Pa of each co-reactant for 10 s. optB88-vdW is close kin to rev-vdW-DF2, and RPBE has no dispersion, which can give a molecule a false barrier to landing. The model has only the film's own surface and buries free carbon only where a quantity says so, so it can miss the decomposition that ends a real window. It assumes that by-products never return, so that an uphill cycle can run, that a dose of Si or B limits itself, and that just one layer of a compound film can react in a cycle, and mixes freely. It also assumes that H and a co-reactant's own species don't crowd the precursor's, though in DFT's layers they do. Many windows rest on that, so a note gives rev-vdW-DF2's value with shared crowding where it differs. Each cycle has its own list of steps, whose choice can change a carbon-bearing precursor's growth hundreds of times, and decide whether there is any. A full layer can jam, since a step's products need their whole size in it, which can give a false lack of growth. Growth can be very sensitive to those sizes: making one residue 7% smaller cut one cycle's a hundredfold, and giving fragments that differ only in H their own sizes, in place of one, moved some onsets by over 200 K, in several functionals alike. Growth counts as the film's where it's near its composition, the precursor doesn't go on depositing with its residues, and no one foreign solid stays favoured, with over one atom a nm² of its foreign elements on the face, through all the doses (in unlimited growth, the precursor's) of the last cycle, or of most of the last ones where they swing. One usually is after some dose, so a real film may be impure. Growth doesn't count as self-limited where a longer dose of the precursor, or of a co-reactant with Al or Zn, was found to raise the deposit steeply, to several layers. All four functionals put every checked deposition from a halide, a carbonyl or RuO4 too far uphill, by about half of its enthalpy's mean size, so a lack of growth, or etching, may be false even where they agree. This model missed our pass mark against published processes (70% of each outcome right, and temperatures within 50 K, better than guessing their median and 75% in order). So did an earlier version, whose cases guided its changes. It ran at its own doses, on flat faces, and is fitted to no case, but wasn't built blind to any. Growth counted, self-limited or not, at any temperature that the paper tried, unless one foreign solid stayed favoured. The figures are rev-vdW-DF2's. Its new cases are too few for a pass. Of 6 processes that grew the metal, it grew it in 3, but all of those are just old cases with one more dose. In 6 that grew an oxide or a nitride, it grew no metal, but nothing else either. For 7 precursors, its temperatures of decomposition were a mean 219 K from the published ones (42% of the absolute temperature; +162 K with its sign), or 120 K (23%; +40 K) if their carbon can become graphite, against 85 K for guessing their median. Many of the published ones are only upper bounds, and one is disputed. On the old cases, which are no test of the changes, it grew the metal in 19 of the 24 that did (RPBE in 4, and rev-vdW-DF2 in 2 if every adsorbate crowds every other), and wrongly in 3 of the 11 that didn't. It was off by 78 K (16%; +58 K) in 18 lowest reported temperatures of growth, against 47 K for guessing, and by 267 K (50%; +255 K) in 8 of decomposition, or 126 K (24%; +37 K) with graphite, against 86 K. Temperatures outside 50 to 650 °C count as those ends, and without graphite 9 of the 15 precursors didn't decompose below 650 °C. Most of the processes that grew the metal burn the ligands of Ru, Rh or Ir, and none confirms the model's growth from a chloride, or of a silicide or an aluminide. The model also missed our pass mark on published processes for Co, Cu, Ni, Pt, W and four nitrides, with no silicide or aluminide among them. They were listed beforehand, but the model was then changed after runs on closely related cycles, and a few weren't calculated. In rev-vdW-DF2 it grew the metal in 13 of 15 that did (7 if every adsorbate crowds every other, and 4 in RPBE), though two of those were only a Cu precursor's own decomposition. The count stayed at 13 until more of nitrogen's steps were added, which made it 14, but that came after these results had been seen, so the gain is no test. It grew the metal in just 2 of 12 more that had been set aside as poorer tests. It grew a conducting nitride in 2 of 10 that did, and only from 450 °C. Of 28 that gave an oxide, another nitride or nothing, it wrongly grew the conductor in 11 (4 with that crowding), and nothing in 14. With O₂ or O₃ as the only co-reactant, all 12 processes of Co, Cu, Ni and W really gave oxides, but it gave the metal in 7. It was off by a mean 122 K (23% of the absolute temperature; +89 K with its sign) in 11 lowest reported temperatures of growth, most of all on the nitrides, against 79 K for guessing their median. In 11 temperatures of decomposition, many only bounds and none on Cu or Ni, it was off by 264 K (51%; +264 K), or 135 K (26%; +84 K) with graphite, against 66 K. Those figures count as 650 °C the 2 that didn't grow below that, and the 7 that didn't decompose (1 with graphite)."], "members": [{"member": "Cu(111)", "note": "As the precursor lands, a ligand already lets go of much of its hold on the metal, so its binding includes that, and its first barriers aren't those of the whole molecule. Whether a search finds such a form is partly chance, and can make similar precursors' binding differ by over 2 eV. The precursor's carbon has no sink in the model's main runs, so any that stays shuts the face, and limits the growth by assumption. A lack of deposition by the precursor alone, or a window's upper end, is therefore no sign that it's stable. In the other limit, if its carbon can also become graphite with no barrier, which may be too easy, the precursor alone first goes on depositing at 125 °C in rev-vdW-DF2. Only bare C atoms and chains become graphite, so any other fragments can jam the face, and delay that by over 100 K.", "r²SCAN+rVV10": 348.0, "RPBE": 698.0}, {"member": "η₂-CuAl(001)", "note": "Any metal from the precursor by itself grows at this compound face's rates, though it would soon cover the face, so such growth may be false. As the precursor lands, a ligand already lets go of much of its hold on the metal, so its binding includes that, and its first barriers aren't those of the whole molecule. Whether a search finds such a form is partly chance, and can make similar precursors' binding differ by over 2 eV. The precursor's carbon has no sink in the model's main runs, so any that stays shuts the face, and limits the growth by assumption. A lack of deposition by the precursor alone, or a window's upper end, is therefore no sign that it's stable. In the other limit, if its carbon can also become graphite with no barrier, which may be too easy, the precursor alone first goes on depositing at 225 °C in rev-vdW-DF2. Only bare C atoms and chains become graphite, so any other fragments can jam the face, and delay that by over 100 K.", "rev-vdW-DF2": 498.0, "r²SCAN+rVV10": 548.0, "optB88-vdW": 498.0, "RPBE": 523.0}, {"member": "θ-CuAl₂(001)", "note": "No temperature can be given in r²SCAN+rVV10, optB88-vdW and RPBE. With shared crowding, none. Any metal from the precursor by itself grows at this compound face's rates, though it would soon cover the face, so such growth may be false. As the precursor lands, a ligand already lets go of much of its hold on the metal, so its binding includes that, and its first barriers aren't those of the whole molecule. Whether a search finds such a form is partly chance, and can make similar precursors' binding differ by over 2 eV. The precursor's carbon has no sink in the model's main runs, so any that stays shuts the face, and limits the growth by assumption. A lack of deposition by the precursor alone, or a window's upper end, is therefore no sign that it's stable. In the other limit, if its carbon can also become graphite with no barrier, which may be too easy, the precursor alone first goes on depositing at 625 °C in rev-vdW-DF2. Only bare C atoms and chains become graphite, so any other fragments can jam the face, and delay that by over 100 K. Near or below the simulated amounts of Cu*, CH* and N*, DFT's layers rebuild the face or react, so their saturation is unsure, and a real face may go on reacting.", "rev-vdW-DF2": 898.0}, {"member": "θ-CuAl₂(101)", "note": "With shared crowding, 523 K. Any metal from the precursor by itself grows at this compound face's rates, though it would soon cover the face, so such growth may be false. As the precursor lands, a ligand already lets go of much of its hold on the metal, so its binding includes that, and its first barriers aren't those of the whole molecule. Whether a search finds such a form is partly chance, and can make similar precursors' binding differ by over 2 eV. The precursor's carbon has no sink in the model's main runs, so any that stays shuts the face, and limits the growth by assumption. A lack of deposition by the precursor alone, or a window's upper end, is therefore no sign that it's stable. In the other limit, if its carbon can also become graphite with no barrier, which may be too easy, the precursor alone first goes on depositing at 400 °C in rev-vdW-DF2. Only bare C atoms and chains become graphite, so any other fragments can jam the face, and delay that by over 100 K. Near or below the simulated amounts of Cu*, Me-amd*, C* and N*, DFT's layers rebuild the face or react, so their saturation is unsure, and a real face may go on reacting.", "rev-vdW-DF2": 673.0, "r²SCAN+rVV10": 723.0, "optB88-vdW": 423.0, "RPBE": 523.0}]}, {"quantity": "the width of the film's window of self-limited growth up to 400 °C, in K (25 for each temperature in it)", "methods_and_checks": ["Our own mean-field simulations of thermal ALD on one face of the film, every 25 °C from 50 to 650 °C, with rate constants from plane-wave DFT: rev-vdW-DF2's structures and vibrations, and each functional's single points. Doses are 10 Pa of the precursor for 2 s and 100 Pa of each co-reactant for 10 s. optB88-vdW is close kin to rev-vdW-DF2, and RPBE has no dispersion, which can give a molecule a false barrier to landing. The model has only the film's own surface and buries free carbon only where a quantity says so, so it can miss the decomposition that ends a real window. It assumes that by-products never return, so that an uphill cycle can run, that a dose of Si or B limits itself, and that just one layer of a compound film can react in a cycle, and mixes freely. It also assumes that H and a co-reactant's own species don't crowd the precursor's, though in DFT's layers they do. Many windows rest on that, so a note gives rev-vdW-DF2's value with shared crowding where it differs. Each cycle has its own list of steps, whose choice can change a carbon-bearing precursor's growth hundreds of times, and decide whether there is any. A full layer can jam, since a step's products need their whole size in it, which can give a false lack of growth. Growth can be very sensitive to those sizes: making one residue 7% smaller cut one cycle's a hundredfold, and giving fragments that differ only in H their own sizes, in place of one, moved some onsets by over 200 K, in several functionals alike. Growth counts as the film's where it's near its composition, the precursor doesn't go on depositing with its residues, and no one foreign solid stays favoured, with over one atom a nm² of its foreign elements on the face, through all the doses (in unlimited growth, the precursor's) of the last cycle, or of most of the last ones where they swing. One usually is after some dose, so a real film may be impure. Growth doesn't count as self-limited where a longer dose of the precursor, or of a co-reactant with Al or Zn, was found to raise the deposit steeply, to several layers. All four functionals put every checked deposition from a halide, a carbonyl or RuO4 too far uphill, by about half of its enthalpy's mean size, so a lack of growth, or etching, may be false even where they agree. This model missed our pass mark against published processes (70% of each outcome right, and temperatures within 50 K, better than guessing their median and 75% in order). So did an earlier version, whose cases guided its changes. It ran at its own doses, on flat faces, and is fitted to no case, but wasn't built blind to any. Growth counted, self-limited or not, at any temperature that the paper tried, unless one foreign solid stayed favoured. The figures are rev-vdW-DF2's. Its new cases are too few for a pass. Of 6 processes that grew the metal, it grew it in 3, but all of those are just old cases with one more dose. In 6 that grew an oxide or a nitride, it grew no metal, but nothing else either. For 7 precursors, its temperatures of decomposition were a mean 219 K from the published ones (42% of the absolute temperature; +162 K with its sign), or 120 K (23%; +40 K) if their carbon can become graphite, against 85 K for guessing their median. Many of the published ones are only upper bounds, and one is disputed. On the old cases, which are no test of the changes, it grew the metal in 19 of the 24 that did (RPBE in 4, and rev-vdW-DF2 in 2 if every adsorbate crowds every other), and wrongly in 3 of the 11 that didn't. It was off by 78 K (16%; +58 K) in 18 lowest reported temperatures of growth, against 47 K for guessing, and by 267 K (50%; +255 K) in 8 of decomposition, or 126 K (24%; +37 K) with graphite, against 86 K. Temperatures outside 50 to 650 °C count as those ends, and without graphite 9 of the 15 precursors didn't decompose below 650 °C. Most of the processes that grew the metal burn the ligands of Ru, Rh or Ir, and none confirms the model's growth from a chloride, or of a silicide or an aluminide. The model also missed our pass mark on published processes for Co, Cu, Ni, Pt, W and four nitrides, with no silicide or aluminide among them. They were listed beforehand, but the model was then changed after runs on closely related cycles, and a few weren't calculated. In rev-vdW-DF2 it grew the metal in 13 of 15 that did (7 if every adsorbate crowds every other, and 4 in RPBE), though two of those were only a Cu precursor's own decomposition. The count stayed at 13 until more of nitrogen's steps were added, which made it 14, but that came after these results had been seen, so the gain is no test. It grew the metal in just 2 of 12 more that had been set aside as poorer tests. It grew a conducting nitride in 2 of 10 that did, and only from 450 °C. Of 28 that gave an oxide, another nitride or nothing, it wrongly grew the conductor in 11 (4 with that crowding), and nothing in 14. With O₂ or O₃ as the only co-reactant, all 12 processes of Co, Cu, Ni and W really gave oxides, but it gave the metal in 7. It was off by a mean 122 K (23% of the absolute temperature; +89 K with its sign) in 11 lowest reported temperatures of growth, most of all on the nitrides, against 79 K for guessing their median. In 11 temperatures of decomposition, many only bounds and none on Cu or Ni, it was off by 264 K (51%; +264 K), or 135 K (26%; +84 K) with graphite, against 66 K. Those figures count as 650 °C the 2 that didn't grow below that, and the 7 that didn't decompose (1 with graphite)."], "members": [{"member": "Cu(111)", "note": "As the precursor lands, a ligand already lets go of much of its hold on the metal, so its binding includes that, and its first barriers aren't those of the whole molecule. Whether a search finds such a form is partly chance, and can make similar precursors' binding differ by over 2 eV. The precursor's carbon has no sink in the model's main runs, so any that stays shuts the face, and limits the growth by assumption. A lack of deposition by the precursor alone, or a window's upper end, is therefore no sign that it's stable. In the other limit, if its carbon can also become graphite with no barrier, which may be too easy, the precursor alone first goes on depositing at 125 °C in rev-vdW-DF2. Only bare C atoms and chains become graphite, so any other fragments can jam the face, and delay that by over 100 K.", "rev-vdW-DF2": 0.0, "r²SCAN+rVV10": 0.0, "optB88-vdW": 0.0, "RPBE": 0.0}, {"member": "η₂-CuAl(001)", "note": "Any metal from the precursor by itself grows at this compound face's rates, though it would soon cover the face, so such growth may be false. As the precursor lands, a ligand already lets go of much of its hold on the metal, so its binding includes that, and its first barriers aren't those of the whole molecule. Whether a search finds such a form is partly chance, and can make similar precursors' binding differ by over 2 eV. The precursor's carbon has no sink in the model's main runs, so any that stays shuts the face, and limits the growth by assumption. A lack of deposition by the precursor alone, or a window's upper end, is therefore no sign that it's stable. In the other limit, if its carbon can also become graphite with no barrier, which may be too easy, the precursor alone first goes on depositing at 225 °C in rev-vdW-DF2. Only bare C atoms and chains become graphite, so any other fragments can jam the face, and delay that by over 100 K. In rev-vdW-DF2 at 350 to 400 °C a dose converts or removes nearly all of the main solid in the one layer within reach, so with a deeper reach it might go on.", "rev-vdW-DF2": 0.0, "r²SCAN+rVV10": 0.0, "optB88-vdW": 0.0, "RPBE": 0.0}, {"member": "θ-CuAl₂(001)", "note": "Any metal from the precursor by itself grows at this compound face's rates, though it would soon cover the face, so such growth may be false. As the precursor lands, a ligand already lets go of much of its hold on the metal, so its binding includes that, and its first barriers aren't those of the whole molecule. Whether a search finds such a form is partly chance, and can make similar precursors' binding differ by over 2 eV. The precursor's carbon has no sink in the model's main runs, so any that stays shuts the face, and limits the growth by assumption. A lack of deposition by the precursor alone, or a window's upper end, is therefore no sign that it's stable. In the other limit, if its carbon can also become graphite with no barrier, which may be too easy, the precursor alone first goes on depositing at 625 °C in rev-vdW-DF2. Only bare C atoms and chains become graphite, so any other fragments can jam the face, and delay that by over 100 K. At 50 °C in RPBE the cycles don't settle, but swing, and their mean is given. Such swings need the model's uniform layer, and may not be real. Near or below the simulated amounts of Cu*, CH* and N*, DFT's layers rebuild the face or react, so their saturation is unsure, and a real face may go on reacting.", "rev-vdW-DF2": 0.0, "r²SCAN+rVV10": 0.0, "optB88-vdW": 0.0, "RPBE": 0.0}, {"member": "θ-CuAl₂(101)", "note": "Any metal from the precursor by itself grows at this compound face's rates, though it would soon cover the face, so such growth may be false. As the precursor lands, a ligand already lets go of much of its hold on the metal, so its binding includes that, and its first barriers aren't those of the whole molecule. Whether a search finds such a form is partly chance, and can make similar precursors' binding differ by over 2 eV. The precursor's carbon has no sink in the model's main runs, so any that stays shuts the face, and limits the growth by assumption. A lack of deposition by the precursor alone, or a window's upper end, is therefore no sign that it's stable. In the other limit, if its carbon can also become graphite with no barrier, which may be too easy, the precursor alone first goes on depositing at 400 °C in rev-vdW-DF2. Only bare C atoms and chains become graphite, so any other fragments can jam the face, and delay that by over 100 K. At 375 to 400 °C in RPBE the cycles don't settle, but swing, and their mean is given. Such swings need the model's uniform layer, and may not be real. In rev-vdW-DF2 at 50 to 125 and 275 to 400 °C a dose converts or removes nearly all of the main solid in the one layer within reach, so with a deeper reach it might go on. Near or below the simulated amounts of Cu*, Me-amd*, C* and N*, DFT's layers rebuild the face or react, so their saturation is unsure, and a real face may go on reacting.", "rev-vdW-DF2": 0.0, "r²SCAN+rVV10": 0.0, "optB88-vdW": 0.0, "RPBE": 0.0}], "agreement": {"margin": 25.0, "all methods but RPBE": {"on_each_member's_sign": {"agree": 0, "disagree": 0, "too_close_to_tell": 4}, "on_each_pair's_order": {"agree": 0, "disagree": 0, "too_close_to_tell": 6}}, "all methods": {"on_each_member's_sign": {"agree": 0, "disagree": 0, "too_close_to_tell": 4}, "on_each_pair's_order": {"agree": 0, "disagree": 0, "too_close_to_tell": 6}}, "r²SCAN+rVV10 against rev-vdW-DF2": {"on_each_member's_sign": {"agree": 0, "disagree": 0, "too_close_to_tell": 4}, "on_each_pair's_order": {"agree": 0, "disagree": 0, "too_close_to_tell": 6}, "mean_difference": 0.0, "mean_absolute_difference_as_percent_of_the_mean_size": null, "mean_absolute_difference_in_changes_between_members_as_percent_of_their_mean_size": null}, "optB88-vdW against rev-vdW-DF2": {"on_each_member's_sign": {"agree": 0, "disagree": 0, "too_close_to_tell": 4}, "on_each_pair's_order": {"agree": 0, "disagree": 0, "too_close_to_tell": 6}, "mean_difference": 0.0, "mean_absolute_difference_as_percent_of_the_mean_size": null, "mean_absolute_difference_in_changes_between_members_as_percent_of_their_mean_size": null}, "RPBE against rev-vdW-DF2": {"on_each_member's_sign": {"agree": 0, "disagree": 0, "too_close_to_tell": 4}, "on_each_pair's_order": {"agree": 0, "disagree": 0, "too_close_to_tell": 6}, "mean_difference": 0.0, "mean_absolute_difference_as_percent_of_the_mean_size": null, "mean_absolute_difference_in_changes_between_members_as_percent_of_their_mean_size": null}}}]}